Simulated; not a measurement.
{"material": "P6₃mc ZnO(10-10) on R-3 ZnPdF₆(01-12)", "family": "junctions of semiconductors and insulators", "design": {"substrate": "ZnPdF6", "film": "ZnO", "fit": 1}, "method": "One abrupt interface between two stoichiometric slabs in vacuum, at 0 K, with the film strained to the substrate. Indices are on the axes of each space group's standard setting. Each crystal was relaxed beforehand in r²SCAN+rVV10 in VASP. The learned potential PET-MAD ranked its faces and endings, and with D3 chose the arrangement, and but for magnetic metals and some other magnets set the film's thinning and inner displacements and each slab's far face, which DFT holds as they are. r²SCAN+rVV10 in our DFT code (PAW, 480 eV, dipole correction) relaxed up to 6 Å on each side of the interface, and the same atoms of each slab alone, for up to three pairs of endings. The values are those of the pair with the highest work of separation less the cost of its two cuts, which is the potential's less what the bare slabs gain in DFT. Band edges are those of the unstrained bulk crystals in HSE06, plus any spin–orbit shift from r²SCAN in VASP, lined up by the atoms' potentials in each slab's middle, and followed to the interface along any field there.", "check_against_measurements": {"summary": "The valence offsets were compared with published measurements on 103 pairs, whatever face was measured, and the conduction offsets on 40, many of them derived from measured gaps. They were 0.91 and 0.93 eV off (root mean square). Half of the valence offsets were within 0.38 eV, but 19 missed by over 1 eV, and the worst by 3.9 eV. Sorted afterwards, those with a face that is said to be made neutral by a partly filled plane, or with a warning of a field, did no better than predicting no change, and those with a gap of over 6 eV were about 1.2 eV off. The work and the dipole are unchecked. About a fifth of the library was added after this comparison: most of its magnets, ordered alloys and semimetals, every crystal of over 24 atoms, and those with Pr, Nd or a noble gas.", "properties": {"valence offset": {"bar": "missed, with a mean error in a change of 0.92 eV, against a bar of 0.35 and 1.76 for predicting no change", "least_change_taken_as_resolved": "0.95 eV"}, "conduction offset": {"bar": "missed, with a mean error in a change of 0.70 eV, against a bar of 0.35 and 1.42 for predicting no change", "least_change_taken_as_resolved": "0.95 eV"}}}, "known_limit": "Our DFT code often warns that a k-mesh, which is shifted off Γ, lacks the crystal's symmetry. For 107 bulk crystals with that warning, the HSE06 gaps were within 0.1 eV of VASP's. Its effect on the slabs is untested.", "warnings": ["Nothing tests how far the two crystals would react in time, or whether this interface could be grown. Other faces, endings or oxygen contents can give very different values."], "caution": "Some of these results are doubtful; see the notes after them.", "substrate": {"formula": "ZnPdF6", "space_group": "R-3", "lattice_lengths_A": [4.864, 4.864, 13.649], "face": "(01-12)", "cells_in_the_ending": 1, "outer_planes_before_relaxing": "F, F₂ at 1.2 Å, ZnPd at 1.7 Å, F₂ at 2.3 Å (the cut goes through a plane of F₂, and leaves it partly filled, with F)", "on_the_relaxed_bare_face": "each element's outermost atom lies at a depth of 0.0 Å for F, 1.7 Å for Pd and 1.9 Å for Zn", "hse06_gap_eV": 3.9, "r2scan_rvv10_gap_without_spin_orbit_coupling_eV": 2.19, "spin_orbit_coupling_included": true, "bare_ionisation_energy_eV": 11.01, "bare_electron_affinity_eV": 7.11}, "film": {"formula": "ZnO", "space_group": "P6_3mc", "lattice_lengths_A": [3.232, 3.232, 5.202], "face": "(10-10)", "cells_in_the_ending": 1, "outer_planes_before_relaxing": "ZnO, ZnO at 0.9 Å, ZnO at 2.8 Å", "on_the_relaxed_bare_face": "each element's outermost atom lies at a depth of 0.0 Å for O and 0.3 Å for Zn", "note": "The lattice lengths are the unstrained crystal's, and the bare levels the strained film's.", "hse06_gap_eV": 2.52, "r2scan_rvv10_gap_without_spin_orbit_coupling_eV": 1.19, "spin_orbit_coupling_included": true, "bare_ionisation_energy_eV": 7.03, "bare_electron_affinity_eV": 4.51}, "fit": "3 cells of ZnO(10-10) on 2 of ZnPdF₆(01-12), with [0001] along [01-1-1], in 52.0 Å² and 192 atoms; the film is strained by +2.8% and +0.3% in the plane and −1.6% along its normal", "values": {"valence_offset_eV": 2.44, "conduction_offset_eV": 1.06, "work_of_separation_J_per_m2": 0.73, "shortest_distance_across_A": 2.01, "interface_dipole_eV": -1.54, "alignment": "staggered (type II), with the lower conduction edge in ZnPdF₆ and the higher valence edge in ZnO"}, "standard_errors": {}, "definitions": {"valence_offset_eV": "The film's valence edge less the substrate's.", "conduction_offset_eV": "The film's conduction edge less the substrate's.", "work_of_separation_J_per_m2": "The energy to part the interface into two relaxed slabs, with the film still strained.", "shortest_distance_across_A": "The shortest distance between an atom of the substrate and one of the film.", "interface_dipole_eV": "How far joining raises the film's levels against the substrate's, from where a common vacuum level puts them."}, "search": ["the learned potential PET-MAD, with D3's dispersion, relaxed 32 placings, and has a work of separation of 0.99 J/m² for this one", "ZnPdF₆ ends, before relaxing and in one cell of its face, in F, F₂ at 1.2 Å, ZnPd at 1.7 Å, F₂ at 2.3 Å (the cut goes through a plane of F₂, and leaves it partly filled, with F)", "ZnO ends, before relaxing and in one cell of its face, in ZnO, ZnO at 0.9 Å, ZnO at 2.8 Å"], "other_endings": [], "bonding": "shortest distance across 2.01 Å (Zn–F, the film's atom first); contacts within 1.17 times their covalent radii and 0.7 Å of both atoms' shortest: Zn–F 3.8 per nm² at 2.01–2.05 Å", "structure": {"cell_A": [[0.0, 5.347, 0.0], [-9.729, 0.0, 0.0], [0.0, 0.0, 57.6]], "symbols": "F F F Zn Pd F F F F F F Zn Pd F F F F F F Zn Pd F F F F F F Zn Pd F F F F F F Zn Pd F F F F F F Zn Pd F F F F F F Zn Pd F F F F F F Zn Pd F F F F F F Zn Pd F F F F F F Zn Pd F F F F F F Zn Pd F F F F F F Zn Pd F F F Zn O Zn O Zn O Zn O Zn O Zn O Zn O Zn O Zn O Zn O Zn O Zn O Zn O Zn O Zn O Zn O Zn O Zn O Zn O Zn O Zn O Zn O Zn O Zn O Zn O Zn O Zn O Zn O Zn O Zn O Zn O Zn O Zn O Zn O Zn O Zn O Zn O Zn O Zn O Zn O Zn O Zn O Zn O Zn O Zn O Zn O Zn O Zn O", "substrate_atoms": 96, "positions_from_the_learned_potential_A": [[-4.17, 2.52, 7.24], [-1.56, 3.33, 8.39], [-0.88, 0.67, 8.38], [-2.36, 4.96, 9.13], [-4.88, 2.31, 8.94], [-4.03, 3.96, 9.48], [-3.33, 1.28, 9.47], [-0.75, 2.07, 10.75], [-1.61, 4.76, 10.93], [-3.97, 0.15, 12.04], [-3.23, 2.87, 12.07], [-4.88, 1.85, 12.6], [-2.43, 4.52, 12.65], [-1.64, 0.83, 13.2], [-0.87, 3.56, 13.21], [-3.2, 4.28, 14.38], [-4.1, 1.62, 14.48], [-1.56, 2.34, 15.65], [-0.8, 5.07, 15.67], [-2.43, 4.05, 16.22], [-4.86, 1.38, 16.22], [-4.07, 3.04, 16.78], [-3.3, 0.42, 16.8], [-0.77, 1.15, 17.97], [-1.66, 3.83, 18.06], [-4.0, 4.55, 19.23], [-3.23, 1.94, 19.25], [-4.86, 0.92, 19.81], [-2.43, 3.59, 19.81], [-1.64, 5.25, 20.36], [-0.87, 2.63, 20.38], [-3.2, 3.36, 21.55], [-4.1, 0.7, 21.65], [-1.56, 1.42, 22.82], [-0.8, 4.15, 22.83], [-2.43, 3.13, 23.38], [-4.86, 0.46, 23.38], [-4.04, 2.1, 23.98], [-3.32, 4.81, 24.01], [-0.82, 0.21, 25.12], [-1.65, 2.88, 25.28], [-3.92, 3.67, 26.62], [-3.23, 0.98, 26.58], [-4.91, 5.34, 26.88], [-2.35, 2.63, 27.06], [-1.43, 4.23, 27.69], [-0.81, 1.6, 27.65], [-3.04, 2.44, 28.84], [-9.03, 2.52, 7.24], [-6.42, 3.33, 8.39], [-5.75, 0.67, 8.38], [-7.23, 4.96, 9.13], [-0.01, 2.31, 8.94], [-8.9, 3.96, 9.48], [-8.2, 1.28, 9.47], [-5.62, 2.07, 10.75], [-6.48, 4.76, 10.93], [-8.84, 0.15, 12.04], [-8.1, 2.87, 12.07], [-0.01, 1.85, 12.6], [-7.29, 4.52, 12.65], [-6.5, 0.83, 13.2], [-5.73, 3.56, 13.21], [-8.06, 4.28, 14.38], [-8.96, 1.62, 14.48], [-6.43, 2.34, 15.65], [-5.66, 5.07, 15.67], [-7.3, 4.05, 16.22], [0.0, 1.38, 16.22], [-8.93, 3.04, 16.78], [-8.17, 0.42, 16.8], [-5.63, 1.15, 17.97], [-6.53, 3.83, 18.06], [-8.86, 4.55, 19.23], [-8.09, 1.94, 19.25], [0.0, 0.92, 19.81], [-7.3, 3.59, 19.81], [-6.5, 5.25, 20.36], [-5.73, 2.63, 20.38], [-8.06, 3.36, 21.55], [-8.96, 0.7, 21.65], [-6.43, 1.42, 22.82], [-5.66, 4.15, 22.83], [-7.29, 3.13, 23.38], [-9.73, 0.46, 23.38], [-8.9, 2.1, 23.98], [-8.19, 4.81, 24.0], [-5.68, 0.22, 25.13], [-6.48, 2.91, 25.31], [-8.79, 3.65, 26.55], [-8.05, 0.96, 26.48], [-9.73, 5.34, 26.84], [-7.24, 2.62, 27.05], [-6.36, 4.22, 27.72], [-5.71, 1.6, 27.7], [-8.07, 2.31, 28.76], [-5.38, 0.84, 50.06], [-5.38, 2.66, 50.36], [-7.0, 3.33, 49.62], [-7.0, 5.31, 49.51], [-7.0, 0.67, 47.6], [-7.0, 2.64, 47.67], [-5.38, 3.31, 46.79], [-5.38, 5.3, 46.77], [-5.38, 0.66, 44.92], [-5.38, 2.64, 44.91], [-7.0, 3.33, 44.01], [-7.0, 5.32, 44.02], [-7.0, 0.66, 42.17], [-7.0, 2.64, 42.16], [-5.38, 3.33, 41.26], [-5.38, 5.32, 41.27], [-5.38, 0.66, 39.41], [-5.38, 2.64, 39.41], [-7.0, 3.33, 38.51], [-7.0, 5.32, 38.51], [-7.0, 0.66, 36.66], [-7.0, 2.64, 36.65], [-5.38, 3.33, 35.75], [-5.38, 5.32, 35.76], [-5.4, 0.64, 33.87], [-5.39, 2.63, 33.94], [-3.75, 3.33, 33.09], [-3.77, 5.29, 33.06], [-7.0, 0.59, 30.98], [-6.97, 2.56, 31.22], [-5.37, 3.39, 30.55], [-5.35, 5.24, 30.3], [-8.63, 0.84, 50.06], [-8.62, 2.66, 50.36], [-0.52, 3.33, 49.62], [-0.52, 5.31, 49.51], [-0.52, 0.67, 47.6], [-0.52, 2.64, 47.67], [-8.62, 3.31, 46.79], [-8.62, 5.3, 46.77], [-8.62, 0.66, 44.92], [-8.62, 2.64, 44.91], [-0.51, 3.33, 44.01], [-0.51, 5.32, 44.02], [-0.51, 0.66, 42.17], [-0.51, 2.64, 42.16], [-8.62, 3.33, 41.26], [-8.62, 5.32, 41.27], [-8.62, 0.66, 39.41], [-8.62, 2.64, 39.41], [-0.51, 3.33, 38.51], [-0.51, 5.32, 38.51], [-0.51, 0.66, 36.66], [-0.51, 2.64, 36.65], [-8.62, 3.33, 35.75], [-8.62, 5.32, 35.76], [-8.61, 0.63, 33.86], [-8.63, 2.62, 33.92], [-7.01, 3.32, 33.04], [-7.0, 5.29, 32.99], [-0.49, 0.58, 31.05], [-0.51, 2.56, 31.14], [-8.6, 3.33, 30.39], [-8.62, 5.2, 30.33], [-2.14, 0.84, 50.06], [-2.14, 2.66, 50.36], [-3.76, 3.33, 49.62], [-3.76, 5.31, 49.51], [-3.76, 0.67, 47.6], [-3.76, 2.64, 47.67], [-2.14, 3.31, 46.79], [-2.14, 5.3, 46.77], [-2.14, 0.66, 44.92], [-2.14, 2.64, 44.91], [-3.76, 3.33, 44.01], [-3.76, 5.32, 44.02], [-3.76, 0.66, 42.17], [-3.76, 2.64, 42.16], [-2.14, 3.33, 41.26], [-2.14, 5.32, 41.27], [-2.14, 0.66, 39.41], [-2.14, 2.64, 39.41], [-3.76, 3.33, 38.51], [-3.76, 5.32, 38.51], [-3.76, 0.66, 36.66], [-3.76, 2.64, 36.65], [-2.14, 3.33, 35.75], [-2.14, 5.32, 35.76], [-2.12, 0.63, 33.86], [-2.11, 2.62, 33.92], [-0.51, 3.31, 32.99], [-0.5, 5.28, 33.03], [-3.76, 0.6, 31.09], [-3.79, 2.57, 31.28], [-2.16, 3.33, 30.43], [-2.14, 5.2, 30.49]], "relaxed_positions_A": [[-4.17, 2.52, 7.24], [-1.56, 3.33, 8.39], [-0.88, 0.67, 8.38], [-2.36, 4.96, 9.13], [-4.88, 2.31, 8.94], [-4.03, 3.96, 9.48], [-3.33, 1.28, 9.47], [-0.75, 2.07, 10.75], [-1.61, 4.76, 10.93], [-3.97, 0.15, 12.04], [-3.23, 2.87, 12.07], [-4.88, 1.85, 12.6], [-2.43, 4.52, 12.65], [-1.64, 0.83, 13.2], [-0.87, 3.56, 13.21], [-3.2, 4.28, 14.38], [-4.1, 1.62, 14.48], [-1.56, 2.34, 15.65], [-0.8, 5.07, 15.67], [-2.43, 4.05, 16.22], [-4.86, 1.38, 16.22], [-4.07, 3.04, 16.78], [-3.3, 0.42, 16.8], [-0.77, 1.15, 17.97], [-1.66, 3.83, 18.06], [-4.0, 4.55, 19.23], [-3.23, 1.94, 19.25], [-4.86, 0.92, 19.81], [-2.43, 3.59, 19.81], [-1.64, 5.25, 20.36], [-0.87, 2.63, 20.38], [-3.2, 3.36, 21.55], [-4.1, 0.7, 21.65], [-1.56, 1.42, 22.82], [-0.8, 4.15, 22.83], [-2.43, 3.13, 23.41], [-4.87, 0.46, 23.39], [-4.06, 2.1, 23.96], [-3.32, 4.83, 23.98], [-0.81, 0.21, 25.11], [-1.67, 2.87, 25.26], [-3.96, 3.7, 26.59], [-3.27, 0.98, 26.56], [-4.93, 5.34, 26.96], [-2.37, 2.64, 27.05], [-1.44, 4.25, 27.68], [-0.81, 1.6, 27.64], [-3.05, 2.46, 28.81], [-9.03, 2.52, 7.24], [-6.42, 3.33, 8.39], [-5.75, 0.67, 8.38], [-7.23, 4.96, 9.13], [-0.01, 2.31, 8.94], [-8.9, 3.96, 9.48], [-8.2, 1.28, 9.47], [-5.62, 2.07, 10.75], [-6.48, 4.76, 10.93], [-8.84, 0.15, 12.04], [-8.1, 2.87, 12.07], [-0.01, 1.85, 12.6], [-7.29, 4.52, 12.65], [-6.5, 0.83, 13.2], [-5.73, 3.56, 13.21], [-8.06, 4.28, 14.38], [-8.96, 1.62, 14.48], [-6.43, 2.34, 15.65], [-5.66, 5.07, 15.67], [-7.3, 4.05, 16.22], [0.0, 1.38, 16.22], [-8.93, 3.04, 16.78], [-8.17, 0.42, 16.8], [-5.63, 1.15, 17.97], [-6.53, 3.83, 18.06], [-8.86, 4.55, 19.23], [-8.09, 1.94, 19.25], [0.0, 0.92, 19.81], [-7.3, 3.59, 19.81], [-6.5, 5.25, 20.36], [-5.73, 2.63, 20.38], [-8.06, 3.36, 21.55], [-8.96, 0.7, 21.65], [-6.43, 1.42, 22.82], [-5.66, 4.15, 22.83], [-7.28, 3.13, 23.41], [-9.73, 0.46, 23.38], [-8.92, 2.11, 23.95], [-8.18, 4.83, 23.97], [-5.66, 0.22, 25.13], [-6.49, 2.91, 25.27], [-8.82, 3.66, 26.46], [-8.08, 0.95, 26.44], [-9.73, 5.34, 26.89], [-7.27, 2.63, 27.02], [-6.41, 4.25, 27.71], [-5.73, 1.62, 27.69], [-8.1, 2.33, 28.72], [-5.38, 0.83, 50.02], [-5.37, 2.65, 50.32], [-6.99, 3.33, 49.57], [-7.0, 5.31, 49.47], [-7.0, 0.67, 47.56], [-6.99, 2.64, 47.62], [-5.37, 3.31, 46.74], [-5.37, 5.3, 46.72], [-5.37, 0.65, 44.88], [-5.37, 2.64, 44.87], [-6.99, 3.32, 43.97], [-6.99, 5.31, 43.98], [-6.99, 0.65, 42.12], [-6.99, 2.64, 42.12], [-5.37, 3.32, 41.22], [-5.37, 5.31, 41.22], [-5.37, 0.65, 39.37], [-5.37, 2.64, 39.36], [-6.99, 3.32, 38.46], [-6.99, 5.31, 38.47], [-6.99, 0.65, 36.61], [-6.99, 2.64, 36.61], [-5.37, 3.32, 35.71], [-5.37, 5.31, 35.72], [-5.39, 0.63, 33.84], [-5.39, 2.62, 33.89], [-3.75, 3.33, 33.07], [-3.76, 5.3, 33.0], [-6.99, 0.6, 30.95], [-6.96, 2.58, 31.16], [-5.36, 3.41, 30.51], [-5.34, 5.25, 30.22], [-8.62, 0.83, 50.02], [-8.62, 2.65, 50.32], [-0.51, 3.33, 49.57], [-0.51, 5.31, 49.47], [-0.51, 0.67, 47.56], [-0.51, 2.64, 47.62], [-8.62, 3.31, 46.74], [-8.62, 5.3, 46.72], [-8.61, 0.65, 44.88], [-8.61, 2.64, 44.87], [-0.51, 3.32, 43.97], [-0.51, 5.31, 43.98], [-0.51, 0.65, 42.12], [-0.51, 2.64, 42.12], [-8.61, 3.32, 41.22], [-8.61, 5.31, 41.22], [-8.61, 0.65, 39.37], [-8.61, 2.64, 39.36], [-0.51, 3.32, 38.46], [-0.51, 5.31, 38.47], [-0.51, 0.65, 36.61], [-0.51, 2.64, 36.61], [-8.61, 3.32, 35.71], [-8.61, 5.31, 35.72], [-8.6, 0.62, 33.83], [-8.62, 2.62, 33.87], [-7.0, 3.32, 33.01], [-6.99, 5.29, 32.93], [-0.5, 0.59, 31.02], [-0.5, 2.57, 31.1], [-8.6, 3.35, 30.38], [-8.63, 5.22, 30.25], [-2.13, 0.83, 50.02], [-2.13, 2.65, 50.32], [-3.75, 3.33, 49.57], [-3.75, 5.31, 49.47], [-3.75, 0.67, 47.56], [-3.75, 2.64, 47.62], [-2.13, 3.31, 46.74], [-2.13, 5.3, 46.72], [-2.13, 0.65, 44.88], [-2.13, 2.64, 44.87], [-3.75, 3.32, 43.97], [-3.75, 5.31, 43.98], [-3.75, 0.65, 42.12], [-3.75, 2.64, 42.12], [-2.13, 3.32, 41.22], [-2.13, 5.31, 41.22], [-2.13, 0.65, 39.37], [-2.13, 2.64, 39.36], [-3.75, 3.32, 38.46], [-3.75, 5.31, 38.47], [-3.75, 0.65, 36.61], [-3.75, 2.64, 36.61], [-2.13, 3.32, 35.71], [-2.13, 5.31, 35.72], [-2.12, 0.62, 33.84], [-2.11, 2.62, 33.87], [-0.5, 3.31, 32.97], [-0.49, 5.29, 32.97], [-3.76, 0.62, 31.06], [-3.79, 2.58, 31.24], [-2.16, 3.36, 30.43], [-2.14, 5.23, 30.39]], "largest_force_eV_per_A": 0.024}, "notes_on_the_results": {"warnings": ["ZnPdF₆'s bare levels, and so the dipole, are those of its partly filled plane, and may be far from a real surface's. So may the line-up, where the crystals hardly bond."]}, "run_times": ["structure search with the learned potential PET-MAD and D3 (192 atoms): 531 s on 16 vCPUs (AMD EPYC).", "r²SCAN+rVV10 potentials and edges of a bulk crystal in our DFT code, 2 runs (4 to 8 atoms): 4 to 8 s each on 16 vCPUs (AMD EPYC).", "HSE06 band edges of a bulk crystal in our DFT code, 2 runs (4 to 8 atoms): 13 to 15 s each on 16 vCPUs (AMD EPYC, Intel Xeon).", "r²SCAN+rVV10 relaxation of a slab in our DFT code, 3 runs (96 to 192 atoms): 54 to 986 s each on 16 vCPUs (AMD EPYC).", "r²SCAN+rVV10 single point of a slab in our DFT code, 3 runs (96 to 192 atoms): 30 to 419 s each on 16 vCPUs (AMD EPYC, Intel Xeon)."]}